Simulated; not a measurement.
{"material": "I4/mcm TiSb₂(110) on I-42d SiO₂(101)", "family": "metals on semiconductors and insulators", "design": {"substrate": "SiO2 I-42d", "film": "TiSb2", "fit": 1}, "method": "One abrupt interface between two stoichiometric slabs in vacuum, at 0 K, with the film strained to the substrate. Indices are on the axes of each space group's standard setting. Each crystal was relaxed beforehand in r²SCAN+rVV10 in VASP. The learned potential PET-MAD ranked its faces and endings, and with D3 chose the arrangement, and but for magnetic metals and some other magnets set the film's thinning and inner displacements and each slab's far face, which DFT holds as they are. r²SCAN+rVV10 in our DFT code (PAW, 480 eV, dipole correction) relaxed up to 6 Å on each side of the interface, and the same atoms of each slab alone, for up to three pairs of endings. The values are those of the pair with the highest work of separation less the cost of its two cuts, which is the potential's less what the bare slabs gain in DFT. Band edges are those of the unstrained bulk crystals in HSE06, plus any spin–orbit shift from r²SCAN in VASP, lined up by the atoms' potentials in each slab's middle, and followed to the interface along any field there.", "check_against_measurements": {"summary": "The barriers were compared with published measurements on 249 pairs, whatever face was measured and with a pair's two barriers related by its measured gap, and were 0.45 eV off for electrons and 0.53 for holes (root mean square), with the largest misses on wide gaps. Their differences between two substrates under one metal beat predicting none, though for electrons only narrowly without the gaps of over 5 eV, but those between two metals on one substrate didn't: they were 0.44 eV off against 0.38, though 70% of those measured at 0.2 eV or more had the right sign. The works were compared with those of 62 pairs, mostly from liquid drops on ceramics or glass and then raised by 28% (the median by which the solid metals' calculated surface energies exceed their liquids' measured surface tensions), and were 0.76 J/m² too high on average, most of all on nitrides, SiC and diamond, and their differences were worse than predicting none (1.04 against 0.54 J/m²). The dipole is unchecked. Where two metals' barriers were calculated to differ by 0.65 eV or more, the measured difference was typically a third of that, so a ranking of metals is the calculation's, and may not hold in real contacts. The 25 electron barriers that were calculated at 0.6 eV or less, with 1.5 eV or more for holes, were 0.5 eV too low on average. About a fifth of the library was added after this comparison: most of its magnets, ordered alloys and semimetals, every crystal of over 24 atoms, and those with Pr, Nd or a noble gas. Eleven electron barriers with those metals, seven of them Cr's, were then 0.77 eV off, or 0.43 without Cr on BN, which was 2.2 eV too low. Three more were stopped unfinished.", "properties": {"electron barrier": {"bar": "missed, with an error in a change of substrate of 0.63 eV, against a bar of 0.40 and 1.31 for predicting no change", "least_change_taken_as_resolved": "0.65 eV"}, "hole barrier": {"bar": "missed, with an error in a change of substrate of 0.80 eV, against a bar of 0.40 and 1.71 for predicting no change", "least_change_taken_as_resolved": "0.8 eV"}}, "failed": {"a barrier's change between two metals on one substrate": "an error of 0.44 eV, against a bar of 0.40 and 0.38 for predicting no change", "work of separation": "an error in a change of 1.04 J/m², against a bar of 0.45 and 0.54 for predicting no change"}}, "known_limit": "Against measurements of liquid metals on crystals with a gap, this method's works of separation did worse than predicting no change. They are those of ideal, clean faces, and can be many times the measured ones, above all on diamond, SiC and nitrides. Our DFT code often warns that a k-mesh, which is shifted off Γ, lacks the crystal's symmetry. For 107 bulk crystals with that warning, the HSE06 gaps were within 0.1 eV of VASP's. Its effect on the slabs is untested.", "warnings": ["Nothing tests how far the two crystals would react in time, or whether this interface could be grown. Other faces, endings or oxygen contents can give very different values."], "caution": "Some of these results are doubtful; see the notes after them.", "substrate": {"formula": "SiO2", "space_group": "I-42d", "lattice_lengths_A": [4.886, 4.886, 7.298], "face": "(101)", "cells_in_the_ending": 2, "outer_planes_before_relaxing": "O, Si₂O₂ at 1.6 Å, O₂ at 2.0 Å, Si₂O₂ at 2.5 Å", "on_the_relaxed_bare_face": "each element's outermost atom lies at a depth of 0.0 Å for O and 1.2 Å for Si", "hse06_gap_eV": 7.83, "r2scan_rvv10_gap_without_spin_orbit_coupling_eV": 6.53, "spin_orbit_coupling_included": false, "bare_ionisation_energy_eV": 10.0, "bare_electron_affinity_eV": 2.17}, "film": {"formula": "TiSb2", "space_group": "I4/mcm", "lattice_lengths_A": [6.677, 6.677, 5.785], "face": "(110)", "cells_in_the_ending": 1, "outer_planes_before_relaxing": "Sb, Ti₂ at 0.9 Å, Sb at 1.9 Å", "on_the_relaxed_bare_face": "each element's outermost atom lies at a depth of 0.0 Å for Sb and 1.1 Å for Ti", "note": "The lattice lengths are the unstrained crystal's, and the bare levels the strained film's.", "bare_work_function_eV": 4.67}, "fit": "3 cells of TiSb₂(110) on 4 of SiO₂(101), with [1-10] along [010], in 85.8 Å² and 174 atoms; the film is strained by +3.5% and +1.2% in the plane and −1.1% along its normal", "values": {"electron_barrier_eV": 2.67, "hole_barrier_eV": 5.16, "work_of_separation_J_per_m2": 1.12, "shortest_distance_across_A": 2.01, "interface_dipole_eV": -0.18}, "standard_errors": {"electron_barrier_eV": 0.05, "hole_barrier_eV": 0.05, "interface_dipole_eV": 0.05}, "definitions": {"electron_barrier_eV": "The substrate's conduction edge less the Fermi level.", "hole_barrier_eV": "The Fermi level less the substrate's valence edge.", "work_of_separation_J_per_m2": "The energy to part the interface into two relaxed slabs, with the film still strained.", "shortest_distance_across_A": "The shortest distance between an atom of the substrate and one of the film.", "interface_dipole_eV": "How far joining raises the film's levels against the substrate's, from where a common vacuum level puts them.", "standard_errors": "Rough allowances for tied endings, a field in a slab, charge in r²SCAN's bands or a semimetal's gap on the k-mesh. They aren't statistical, and leave out the method's own error."}, "search": ["the learned potential PET-MAD, with D3's dispersion, relaxed 32 placings of 4 pairs of endings, and has a work of separation of 2.39 J/m² for this one", "SiO₂(101) is made neutral by a partly filled outer plane, and ends, before relaxing and in 2 cells of its face, in O, Si₂O₂ at 1.6 Å, O₂ at 2.0 Å, Si₂O₂ at 2.5 Å", "TiSb₂ ends, before relaxing and in one cell of its face, in Sb, Ti₂ at 0.9 Å, Sb at 1.9 Å"], "other_endings": ["in the same DFT with SiO₂ ending in O, O at 0.4 Å, Si₂O at 0.9 Å, O₂ at 2.5 Å, which ranks 0.48 J/m² behind: electron barrier 2.58 eV, hole barrier 5.25 eV, dipole −3.68 eV and work of separation 1.72 J/m², with a bare ionisation energy of 13.60 eV for SiO₂ and Ti–O nearest across (its joined cell's furthest atom, of O, moved 2.80 Å; less sure, for a field in a slab, states deep in a bare slab's gap, a rearranged joined cell and a rearranged bare slab)", "in the same DFT with TiSb₂ ending in Sb₂, Sb at 1.4 Å, Ti₂ at 2.4 Å, which ranks 1.08 J/m² behind: electron barrier 3.24 eV, hole barrier 4.59 eV, dipole −0.42 eV and work of separation 0.07 J/m², with a bare work function of 4.99 eV for TiSb₂ and Sb–O nearest across (its joined cell's furthest atom, of O, moved 0.75 Å; less sure, for a field in a slab, states deep in a bare slab's gap and a rearranged bare slab)"], "bonding": "shortest distance across 2.01 Å (Ti–O, the film's atom first); contacts within 1.17 times their covalent radii and 0.7 Å of both atoms' shortest: Ti–O 4.7 per nm² at 2.01–2.14 Å, Sb–Si 2.3 per nm² at 2.56–2.57 Å", "structure": {"cell_A": [[-9.771, 0.0, 0.0], [-4.886, -8.782, 0.0], [0.0, 0.0, 48.0]], "symbols": "O Si Si O O O O O O Si Si O O Si Si O O O O O O Si Si O O Si Si O O O O O O Si Si O O Si Si O O O O O O Si Si O O Si Si O O O O O O Si Si O O Si Si O O O O O O Si Si O O Si Si O O O O O O Si Si O O Si Si O O O O O O Si Si O O Si Si O O O O O O Si Si O O Si Si O O O O O O Si Si O Sb Sb Sb Ti Ti Sb Sb Sb Sb Ti Ti Sb Sb Sb Sb Ti Ti Sb Sb Sb Sb Ti Ti Sb Sb Sb Sb Ti Ti Sb Sb Sb Sb Ti Ti Sb Sb Sb Sb Ti Ti Sb Sb Sb Sb Ti Ti Sb Sb Sb Sb Ti Ti Sb", "substrate_atoms": 120, "positions_from_the_learned_potential_A": [[-6.8, -6.27, 7.17], [-10.04, -2.19, 9.22], [-7.37, -6.56, 8.56], [-6.22, -3.24, 8.77], [-8.61, -7.64, 8.74], [-8.03, -5.21, 9.34], [-5.52, -0.69, 9.26], [-8.59, -2.63, 9.59], [-6.24, -7.03, 9.7], [-7.44, -3.81, 9.73], [-4.94, -7.94, 9.72], [-6.82, -3.65, 11.21], [-9.27, -8.12, 11.23], [-9.77, -8.15, 12.76], [-7.33, -3.76, 12.76], [-6.11, -0.42, 12.83], [-8.55, -4.81, 12.83], [-7.86, -2.32, 13.27], [-5.41, -6.72, 13.27], [-8.55, -8.62, 13.71], [-6.11, -4.23, 13.71], [-7.33, -0.89, 13.78], [-4.89, -5.28, 13.78], [-6.8, -0.97, 15.3], [-9.24, -5.36, 15.3], [-9.77, -5.44, 16.82], [-7.33, -1.04, 16.82], [-6.11, -6.49, 16.89], [-8.55, -2.1, 16.89], [-7.86, -8.39, 17.33], [-5.41, -4.0, 17.33], [-8.55, -5.9, 17.77], [-6.11, -1.51, 17.77], [-7.33, -6.95, 17.84], [-4.89, -2.56, 17.84], [-6.8, -7.03, 19.36], [-9.24, -2.64, 19.36], [-9.77, -2.72, 20.88], [-7.33, -7.11, 20.88], [-6.11, -3.77, 20.95], [-8.55, -8.16, 20.95], [-7.86, -5.67, 21.39], [-5.41, -1.28, 21.39], [-8.56, -3.19, 21.84], [-6.12, -7.58, 21.84], [-7.33, -4.23, 21.85], [-4.89, -8.62, 21.88], [-6.7, -4.36, 23.33], [-9.35, -8.7, 23.45], [-4.84, -0.29, 24.96], [-7.17, -4.4, 24.84], [-6.35, -0.86, 25.1], [-8.07, -5.71, 25.12], [-7.96, -3.02, 25.18], [-5.1, -7.11, 25.44], [-8.81, -0.64, 25.92], [-5.85, -4.52, 25.75], [-7.52, -1.63, 25.91], [-4.79, -5.68, 26.12], [-8.89, -5.92, 27.64], [-11.68, -6.27, 7.17], [-5.15, -2.19, 9.22], [-12.25, -6.56, 8.56], [-11.11, -3.24, 8.77], [-13.49, -7.64, 8.74], [-3.14, -5.21, 9.34], [-0.63, -0.69, 9.26], [-3.71, -2.63, 9.59], [-11.12, -7.03, 9.7], [-2.56, -3.81, 9.73], [-9.82, -7.94, 9.72], [-11.7, -3.65, 11.21], [-14.15, -8.12, 11.23], [-4.89, -8.15, 12.76], [-2.44, -3.76, 12.76], [-1.22, -0.42, 12.83], [-3.66, -4.81, 12.83], [-2.97, -2.32, 13.27], [-10.3, -6.72, 13.27], [-13.44, -8.62, 13.71], [-10.99, -4.23, 13.71], [-2.44, -0.89, 13.78], [-9.77, -5.28, 13.78], [-1.92, -0.97, 15.3], [-4.36, -5.36, 15.3], [-4.89, -5.44, 16.82], [-2.44, -1.04, 16.82], [-10.99, -6.49, 16.89], [-3.66, -2.1, 16.89], [-12.74, -8.39, 17.33], [-10.3, -4.0, 17.33], [-3.66, -5.9, 17.77], [-1.22, -1.51, 17.77], [-12.21, -6.95, 17.84], [-9.77, -2.56, 17.84], [-11.69, -7.03, 19.36], [-4.36, -2.64, 19.36], [-4.89, -2.72, 20.88], [-12.21, -7.11, 20.88], [-10.99, -3.77, 20.95], [-13.44, -8.16, 20.95], [-12.74, -5.67, 21.39], [-10.3, -1.28, 21.39], [-3.67, -3.18, 21.84], [-11.0, -7.57, 21.83], [-2.45, -4.24, 21.91], [-9.78, -8.62, 21.89], [-11.75, -4.32, 23.46], [-14.09, -8.65, 23.41], [-4.91, -8.61, 24.9], [-11.78, -4.46, 25.06], [-1.47, -0.56, 24.88], [-3.36, -5.15, 25.61], [-1.81, -3.02, 25.79], [-9.51, -7.78, 25.92], [-3.86, -1.46, 25.51], [-10.57, -5.38, 25.58], [-2.3, -1.49, 25.92], [-9.28, -6.19, 26.07], [-4.92, -5.85, 27.73], [-3.58, -0.08, 40.83], [-0.53, -0.07, 40.83], [-6.93, -0.06, 39.54], [-4.49, -1.53, 38.5], [-9.37, -7.39, 38.51], [-2.05, -0.07, 37.68], [-8.39, -0.08, 36.19], [-5.46, -0.06, 36.2], [-2.04, -0.07, 34.76], [-9.37, -7.38, 33.86], [-4.48, -1.53, 33.86], [-6.93, -0.04, 32.99], [-3.5, -0.03, 31.54], [-0.59, -0.03, 31.54], [-6.93, -0.11, 29.96], [-4.48, -1.58, 29.4], [-9.29, -7.33, 29.17], [-2.05, -0.41, 28.25], [-8.46, -3.0, 40.83], [-5.41, -3.0, 40.83], [-2.04, -2.99, 39.54], [-9.38, -4.46, 38.5], [-9.37, -1.53, 38.51], [-6.93, -2.99, 37.68], [-3.51, -3.0, 36.19], [-10.35, -2.98, 36.2], [-6.93, -3.0, 34.76], [-9.37, -1.53, 33.86], [-9.37, -4.46, 33.86], [-2.04, -3.03, 32.94], [-8.4, -3.06, 31.53], [-5.48, -3.04, 31.55], [-2.04, -3.1, 29.87], [-9.32, -4.62, 29.18], [-9.39, -1.56, 29.39], [-6.96, -2.65, 28.23], [-3.58, -5.93, 40.83], [-10.3, -5.92, 40.83], [-6.93, -5.91, 39.54], [-4.49, -7.39, 38.5], [-4.49, -4.46, 38.51], [-11.82, -5.92, 37.68], [-8.39, -5.93, 36.19], [-5.46, -5.91, 36.2], [-11.81, -5.92, 34.76], [-4.49, -4.46, 33.86], [-4.48, -7.39, 33.86], [-6.93, -5.93, 33.0], [-3.5, -5.92, 31.55], [-10.33, -5.91, 31.52], [-6.94, -5.92, 30.18], [-4.54, -7.3, 29.21], [-4.52, -4.6, 29.26], [-11.81, -6.36, 28.43]], "relaxed_positions_A": [[-6.8, -6.27, 7.17], [-10.04, -2.19, 9.22], [-7.37, -6.56, 8.56], [-6.22, -3.24, 8.77], [-8.61, -7.64, 8.74], [-8.03, -5.21, 9.34], [-5.52, -0.69, 9.26], [-8.59, -2.63, 9.59], [-6.24, -7.03, 9.7], [-7.44, -3.81, 9.73], [-4.94, -7.94, 9.72], [-6.82, -3.65, 11.21], [-9.27, -8.12, 11.23], [-9.77, -8.15, 12.76], [-7.33, -3.76, 12.76], [-6.11, -0.42, 12.83], [-8.55, -4.81, 12.83], [-7.86, -2.32, 13.27], [-5.41, -6.72, 13.27], [-8.55, -8.62, 13.71], [-6.11, -4.23, 13.71], [-7.33, -0.89, 13.78], [-4.89, -5.28, 13.78], [-6.8, -0.97, 15.3], [-9.24, -5.36, 15.3], [-9.77, -5.44, 16.82], [-7.33, -1.04, 16.82], [-6.11, -6.49, 16.89], [-8.55, -2.1, 16.89], [-7.86, -8.39, 17.33], [-5.41, -4.0, 17.33], [-8.55, -5.9, 17.77], [-6.11, -1.51, 17.77], [-7.33, -6.95, 17.84], [-4.89, -2.56, 17.84], [-6.8, -7.03, 19.36], [-9.24, -2.64, 19.36], [-9.77, -2.72, 20.88], [-7.33, -7.11, 20.88], [-6.11, -3.77, 20.95], [-8.55, -8.16, 20.95], [-7.86, -5.67, 21.39], [-5.41, -1.28, 21.39], [-8.55, -3.19, 21.83], [-6.11, -7.58, 21.82], [-7.33, -4.24, 21.87], [-4.88, -8.62, 21.9], [-6.71, -4.37, 23.33], [-9.33, -8.7, 23.45], [-4.82, -0.3, 24.97], [-7.17, -4.4, 24.86], [-6.33, -0.87, 25.08], [-8.06, -5.71, 25.14], [-7.94, -3.01, 25.16], [-5.09, -7.09, 25.42], [-8.78, -0.63, 25.92], [-5.83, -4.52, 25.75], [-7.5, -1.63, 25.93], [-4.77, -5.68, 26.13], [-8.94, -5.9, 27.65], [-11.68, -6.27, 7.17], [-5.15, -2.19, 9.22], [-12.25, -6.56, 8.56], [-11.11, -3.24, 8.77], [-13.49, -7.64, 8.74], [-3.14, -5.21, 9.34], [-0.63, -0.69, 9.26], [-3.71, -2.63, 9.59], [-11.12, -7.03, 9.7], [-2.56, -3.81, 9.73], [-9.82, -7.94, 9.72], [-11.7, -3.65, 11.21], [-14.15, -8.12, 11.23], [-4.89, -8.15, 12.76], [-2.44, -3.76, 12.76], [-1.22, -0.42, 12.83], [-3.66, -4.81, 12.83], [-2.97, -2.32, 13.27], [-10.3, -6.72, 13.27], [-13.44, -8.62, 13.71], [-10.99, -4.23, 13.71], [-2.44, -0.89, 13.78], [-9.77, -5.28, 13.78], [-1.92, -0.97, 15.3], [-4.36, -5.36, 15.3], [-4.89, -5.44, 16.82], [-2.44, -1.04, 16.82], [-10.99, -6.49, 16.89], [-3.66, -2.1, 16.89], [-12.74, -8.39, 17.33], [-10.3, -4.0, 17.33], [-3.66, -5.9, 17.77], [-1.22, -1.51, 17.77], [-12.21, -6.95, 17.84], [-9.77, -2.56, 17.84], [-11.69, -7.03, 19.36], [-4.36, -2.64, 19.36], [-4.89, -2.72, 20.88], [-12.21, -7.11, 20.88], [-10.99, -3.77, 20.95], [-13.44, -8.16, 20.95], [-12.74, -5.67, 21.39], [-10.3, -1.28, 21.39], [-3.66, -3.18, 21.82], [-10.99, -7.56, 21.82], [-2.44, -4.24, 21.92], [-9.78, -8.62, 21.9], [-11.74, -4.3, 23.47], [-14.08, -8.65, 23.41], [-4.9, -8.61, 24.91], [-11.77, -4.45, 25.08], [-1.44, -0.58, 24.86], [-3.36, -5.14, 25.59], [-1.78, -3.02, 25.81], [-9.5, -7.78, 25.9], [-3.84, -1.47, 25.49], [-10.56, -5.4, 25.55], [-2.27, -1.48, 25.94], [-9.28, -6.19, 26.08], [-4.87, -5.85, 27.74], [-3.57, -0.08, 40.86], [-0.52, -0.08, 40.86], [-6.92, -0.07, 39.56], [-4.49, -1.54, 38.53], [-9.37, -7.4, 38.53], [-2.04, -0.08, 37.7], [-8.39, -0.08, 36.22], [-5.46, -0.07, 36.22], [-2.04, -0.08, 34.79], [-9.37, -7.39, 33.88], [-4.48, -1.54, 33.89], [-6.92, -0.05, 33.01], [-3.49, -0.04, 31.57], [-0.58, -0.04, 31.56], [-6.92, -0.12, 30.02], [-4.44, -1.56, 29.41], [-9.27, -7.34, 29.21], [-2.04, -0.33, 28.22], [-8.46, -3.01, 40.86], [-5.41, -3.01, 40.86], [-2.03, -3.0, 39.56], [-9.37, -4.47, 38.53], [-9.37, -1.54, 38.53], [-6.93, -3.0, 37.7], [-3.5, -3.01, 36.22], [-10.34, -2.99, 36.22], [-6.92, -3.0, 34.79], [-9.37, -1.54, 33.88], [-9.36, -4.47, 33.89], [-2.04, -3.04, 32.97], [-8.41, -3.06, 31.55], [-5.46, -3.05, 31.55], [-2.02, -3.17, 29.89], [-9.34, -4.64, 29.21], [-9.4, -1.56, 29.4], [-6.96, -2.63, 28.23], [-3.57, -5.94, 40.86], [-10.29, -5.93, 40.86], [-6.92, -5.92, 39.56], [-4.49, -7.4, 38.53], [-4.48, -4.47, 38.53], [-11.81, -5.93, 37.7], [-8.39, -5.94, 36.22], [-5.46, -5.92, 36.22], [-11.81, -5.93, 34.79], [-4.48, -4.47, 33.88], [-4.48, -7.39, 33.89], [-6.93, -5.93, 33.03], [-3.5, -5.94, 31.59], [-10.33, -5.93, 31.57], [-6.93, -5.9, 30.2], [-4.57, -7.32, 29.23], [-4.48, -4.63, 29.28], [-11.82, -6.45, 28.44]], "largest_force_eV_per_A": 0.053}, "notes_on_the_results": {"warnings": ["The slab of SiO₂ carries a field, by which its levels are put 0.36 eV higher at the interface than in its middle. The values are less sure for that.", "Alone, the slab of SiO₂ has states deep in its gap, as a face that isn't fully reconstructed does. Its bare levels, the dipole and the work may therefore be far from a real surface's, and so may the line-up where the crystals hardly bond.", "The joined cell has rearranged, moving an atom of O in SiO₂ by 1.2 Å, and another search could end elsewhere.", "Alone, the slab of SiO₂ has rearranged, moving an atom of Si by 2.1 Å. Its bare levels are that slab's, and the work is measured against it."]}, "run_times": ["structure search with the learned potential PET-MAD and D3 (174 atoms): 424 s on 16 vCPUs (Intel Xeon).", "r²SCAN+rVV10 potentials and edges of a bulk crystal in our DFT code (6 atoms): 6 s on 16 vCPUs (AMD EPYC).", "HSE06 band edges of a bulk crystal in our DFT code (6 atoms): 8 s on 16 vCPUs (AMD EPYC).", "r²SCAN+rVV10 relaxation of a slab in our DFT code, 7 runs (54 to 174 atoms): 79 to 1,321 s each on 16 vCPUs (Intel Xeon).", "r²SCAN+rVV10 single point of a slab in our DFT code, 7 runs (54 to 174 atoms): 66 to 1,204 s each on 16 vCPUs (Intel Xeon)."]}